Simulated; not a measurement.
{"reaction": "Sc(acac)3 + AlH3 → ScH(acac)2 + AlH2(acac)", "what": "Exchange of ligands in the gas: acac on Sc changes places with H on the Al of AlH3.", "abbreviations": {"acac": "acetylacetonate, C5H7O2"}, "about": "One reaction of two uncharged molecules in the gas. The first is a precursor for atomic layer or chemical vapour deposition, a fragment of one or the product of its earlier exchanges, and the other a co-reactant, etchant, by-product or radical that it may meet. Such reactions run where doses overlap, and are only analogues of those on a surface. The reaction was listed by rule, so the same pair may react faster in another way, and its molecules may never have been made. Each is taken as a monomer, though some, such as BH3 and many of Al's, dimerise. Formulas show which atoms are joined, and no multiple bonds.", "method": {"program": "PySCF 2.15.1, in Gaussian basis sets with density fitting. Elements beyond Kr have scalar-relativistic core potentials, and lighter ones no relativity.", "search": "The learned potential OrbMol-v2 searched each molecule's shapes, conformers and spins. It sought the path from random guesses with the bonds half made, and by drawing the free molecules together, and followed each saddle down on both sides. Isomers of one complex are taken to interconvert freely.", "structures": "The lowest few forms of each molecule and the lowest path's saddles were relaxed in ωB97X-D3(BJ), in def2-TZVP with def2-SVP on C and H. So were that path's intermediates, and the reactants' complex and the deepest one where the potential binds them by over 34 kJ/mol, in one whole spin. That functional also gave the harmonic vibrations (by finite differences), the dipoles, the Mayer bond orders and the Hirshfeld charges, whose free atoms are spherical, spin-restricted Hartree–Fock ones.", "energies": "Single points on those structures in def2-TZVPD, with no counterpoise correction. ωB97M-V is the main method, and each molecule has the spin that is lowest in it. Open shells are unrestricted, and so is a singlet saddle, pair's complex or molecule with a partly filled d shell, where ωB97X-D3(BJ) finds that lower. Those states were tested for stability only in that functional, from which the others start. The d⁰ molecules of Cr, Ru and Os were tested too, unless a doubt says otherwise, but are taken as open shells only where all four functionals prefer that by 8 kJ/mol or more, since exact exchange favours it. Other singlet molecules are restricted and untested. r²SCAN has no exact exchange, and usually puts barriers too low. Spin–orbit coupling is left out, but for the levels of free O, OH and halogen atoms, which are from separate first-order PBE0 runs in our DFT code.", "thermal_terms": "Ideal gases at 1 bar, of rigid rotors with unscaled harmonic vibrations, each in one conformer. The entropy of modes under about 100 cm⁻¹ is damped by Grimme's formula. All the methods share these terms."}, "known_errors": ["Against measurements on small molecules, ωB97M-V missed three of our five marks. Its reaction enthalpies are off by 7 kJ/mol on average (8%) in 27 cases with no transition metal, which passed, and by 20 (24%) in 14 with one, which missed. Its 16 rates of abstraction are off threefold on average, which passed. Its 12 other rates are off twentyfold, and their changes between like cases by 106%, which missed. The worst are its only two of transition metals: Ti(NMe2)4 with NH3 is ten million times too slow, for no known reason, and Fe(CO)4 with H2, which changes spin, 20,000 times too fast. Its 20 activation energies are off by 7 kJ/mol (42%), which missed. In that order CCSD(T), which lacks that Ti case, is off by 6%, 16%, elevenfold, eightfold and 21%. Four more cases have no calculated rate. Nearly all the rates are of silanes and germanes, and none is of Mo, W, Ru, Rh or Ir, nor of an exchange between centres, a silylation, an addition to an oxo or a transfer of O.", "In 47 random cases with a rate, most of them small, a separate search from other random starts gave one over ten times higher in 1 (2%), by 300,000 times, and over ten times lower in 2.", "DFT refines only the potential's lowest saddle for a stage, unless that fails. "], "molecules": {"Sc(acac)3": {"spin": "singlet", "reacting_bonds": ["Sc–O 2.09 Å, order 0.46; summed over that group's 2 donor atoms, 0.92"], "charges_e": ["Sc +0.54"], "dipole_D": 0.1, "symmetry_number": 6}, "AlH3": {"spin": "singlet", "reacting_bonds": ["Al–H 1.59 Å, order 0.95"], "charges_e": ["Al +0.49"], "dipole_D": 0.0, "symmetry_number": 6}, "ScH(acac)2": {"spin": "singlet", "reacting_bonds": ["Sc–H 1.82 Å, order 0.94"], "charges_e": ["Sc +0.52"], "dipole_D": 3.79, "symmetry_number": 2}, "AlH2(acac)": {"spin": "singlet", "reacting_bonds": ["Al–O 1.84 Å, order 0.69; summed over that group's 2 donor atoms, 1.38"], "charges_e": ["Al +0.41"], "dipole_D": 5.37, "symmetry_number": 2}}, "reaction_enthalpy_at_298_K_kJ_mol": {"ωB97M-V": -9.6, "PW6B95-D3(BJ)": -12.8, "PBE0-D3(BJ)": -10.9, "r²SCAN-D4": -11.2, "range": "3.2 kJ/mol, 29% of their mean size", "signs": "agree"}, "of_which_zero_point_kJ_mol": 6.4, "reaction_entropy_at_298_K_J_mol_K": 24.9, "ωB97M-V_reaction_free_energy_at_1_bar_kJ_mol": {"100 °C": -19.4, "200 °C": -22.7, "300 °C": -26.0, "400 °C": -29.4}, "paths": [{"whole_spin": "singlet", "tries": 372, "path": "The lowest found, which DFT didn't confirm whole, so it has no rate. A lower one may exist.", "stages": [{"no_saddle_in_DFT": "The potential has one between the reactants' complex and the products' complex. DFT converged no saddle from it.", "electronic_energy_of_the_potentials_saddle_over_the_free_reactants_kJ_mol": {"ωB97M-V": -32.1, "PW6B95-D3(BJ)": -48.3, "PBE0-D3(BJ)": -29.6, "r²SCAN-D4": -32.8, "range": "18.7 kJ/mol, 52% of their mean size", "signs": "agree"}}], "lowest_complexes_found": [{"what": "an intermediate with both the old and the new bonds, off the path that was found", "enthalpy_over_the_free_reactants_at_298_K_kJ_mol": {"ωB97M-V": -112.1, "PW6B95-D3(BJ)": -120.6, "PBE0-D3(BJ)": -111.9, "r²SCAN-D4": -117.2, "range": "8.7 kJ/mol, 8% of their mean size", "signs": "agree"}, "entropy_at_298_K_J_mol_K": -166.6, "parting": ["Sc–O 2.14 Å, order 0.40; summed over that group's 2 donor atoms, 0.62", "Al–H 1.62 Å, order 0.70"], "forming": ["Sc–H 2.18 Å, order 0.26", "Al–O 1.87 Å, order 0.57"], "other_bonds_between_the_two": ["Sc–Al 3.07 Å, order 0.17"], "charge_on_the_first_reactants_atoms_e": 0.21}, {"what": "the reactants' complex", "enthalpy_over_the_free_reactants_at_298_K_kJ_mol": {"ωB97M-V": -103.8, "PW6B95-D3(BJ)": -108.3, "PBE0-D3(BJ)": -102.3, "r²SCAN-D4": -105.5, "range": "6.0 kJ/mol, 6% of their mean size", "signs": "agree"}, "entropy_at_298_K_J_mol_K": -155.2, "parting": ["Sc–O 2.11 Å, order 0.45; summed over that group's 2 donor atoms, 0.69", "Al–H 1.59 Å, order 0.93"], "forming": ["Sc–H 3.23 Å, order 0.03", "Al–O 1.95 Å, order 0.47"], "charge_on_the_first_reactants_atoms_e": 0.31}]}], "run_times": ["search over shapes, conformers and spins, with the learned potential OrbMol-v2, 2 runs (30 to 43 atoms): 130 to 244 s each on 16 vCPUs (AMD EPYC).", "ωB97X-D3(BJ) relaxations and vibrations, and single points in four functionals, in PySCF (43 atoms): 12,445 s on 32 vCPUs (AMD EPYC).", "search over shapes, conformers and spins, with the learned potential OrbMol-v2, 2 runs (4 to 17 atoms): 13 to 36 s each on 4 vCPUs (Intel Xeon).", "ωB97X-D3(BJ) relaxations and vibrations, and single points in four functionals, in PySCF (4 atoms): 15 s on 4 vCPUs (AMD EPYC).", "ωB97X-D3(BJ) relaxations and vibrations, and single points in four functionals, in PySCF (30 atoms): 4,262 s on 16 vCPUs (AMD EPYC).", "ωB97X-D3(BJ) relaxations and vibrations, and single points in four functionals, in PySCF (17 atoms): 460 s on 8 vCPUs (AMD EPYC).", "search for a reaction's path, with the learned potential OrbMol-v2 (47 atoms): 6,878 s on 16 vCPUs (AMD EPYC).", "ωB97X-D3(BJ) saddle search and vibrations, and single points in four functionals, in PySCF (47 atoms): 16,844 s on 32 vCPUs (AMD EPYC).", "ωB97X-D3(BJ) relaxation of a complex, its vibrations, and single points in four functionals, in PySCF, 2 runs (47 atoms): 18,901 to 19,800 s each on 32 vCPUs (AMD EPYC, Intel Xeon).", "search for a reaction's path, with the learned potential OrbMol-v2 (47 atoms): 7,778 s on 32 vCPUs (AMD EPYC)."]}